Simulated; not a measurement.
{"formula": "Mg13In16", "space_group": "I-43m", "property": "orbital make-up of the electronic states", "method": {"name": "r²SCAN, with Löwdin's projections of the states", "program": "our DFT code", "known_error": "In our tests on 61 crystals, our DFT code and VASP agreed within 0.05 eV on a centre and 1 point on a share nine times in ten, but another choice of orbitals often changes a share by 10 to 60% of itself, and typically moves a centre by 0.1 eV, or by 0.3 for an early metal's d and 0.7 for a metal's p."}, "notes": ["Our DFT code projects the states on free atoms' orbitals, made orthogonal by Löwdin's method, and our own script averages over energy, so counts and shares are approximate.", "A shell's centre is the mean energy of the middle 80% of its filled states, over all its element's atoms, and its marks are the means around their 10% and 90% points. Its count includes its share of the bonds, so a formally empty shell has one too.", "Energies are from the Fermi level, and states are counted down to −17 eV. A shell may have gaps between its marks, so its centre is a mean and needn't be a level. Weight in a distant band can pull a mark far out, and the centre too.", "Densities of states are of both spins, and are converged to about 5%, except beside narrow peaks and in dips. Those at the Fermi level are averaged over about 0.1 eV, so beside a steep edge they take in its tail.", "The rest of the states lies in shells that aren't named, such as most elements' outer s, or in no orbital, as between the atoms. Most metals' empty p shells aren't projected on, so their neighbours' counts and shares take in part of that weight.", "These states are calculated without spin–orbit coupling, which would split In 5p."], "structure": {"cell": {"a": 11.129}, "sites": [["Mg", "2a", 0, 0, 0], ["Mg", "24g", 0.1402, 0.1402, 0.4487], ["In", "8c", 0.168, 0.168, 0.168], ["In", "24g", 0.0955, 0.0955, 0.709]], "relaxed_in": "r²SCAN", "starting_structure": "a guess, made by putting other elements into another crystal's structure, and relaxing or resizing it with learned potentials"}, "values": {"filled_shells": {"In 5s": {"electrons_per_atom": 1.4, "centre_eV": -5.29, "lower_mark_eV": -8.7, "upper_mark_eV": -1.3}, "In 5p": {"electrons_per_atom": 2.5, "centre_eV": -3.24, "lower_mark_eV": -7.2, "upper_mark_eV": -0.7}}, "states_at_the_fermi_level_per_eV_per_atom": 0.35, "mean_states_per_eV_per_atom_in_ranges_from_the_fermi_level": {"−1.5 to 0 eV": 0.35, "−0.3 to 0 eV": 0.28, "0 to 0.3 eV": 0.43, "0 to 1.5 eV": 0.43}, "shares_at_the_fermi_level_percent": {"In 5p": 52, "In 5s": 18, "the rest": 30}, "states_at_the_fermi_level_per_eV_per_atom_of_its_element": {"In 5s": 0.11, "In 5p": 0.33}}, "ground_state": {"method": "r²SCAN", "program": "our DFT code", "energy_above_hull_meV_per_atom": 53, "magnetic_order": "none"}, "notes_on_the_results": {"notes": ["Within 1.5 eV of the Fermi level the density of states, per eV and atom and averaged over about 0.1 eV, is highest (0.47) at +0.65 eV. Within 1.5 eV of the Fermi level it is lowest (0.25) at −0.15 eV."]}, "run_times": {"this_property": ["Our DFT code, r²SCAN single point with density of states (29 atoms, 5×5×5 k-mesh, 9×9×9 k-mesh for the density of states): 52 s on 16 vCPUs (AMD EPYC)."]}}